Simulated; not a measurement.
{"formula": "LaZnIn3", "space_group": "I-4m2", "property": "Bader charges", "method": {"name": "r²SCAN, with Bader's analysis of the density", "program": "our DFT code", "known_error": "In our tests on over 100 crystals, our DFT code's and VASP's mean charges of an element differed by 0.01 e in the median, and by about 0.3 e at most, in perchlorates, where our DFT code's match a calculation with all the electrons."}, "notes": ["Sites are numbered by element in the order of the structure's list, and are given only where an element's atoms differ by 0.05 e or more.", "A Bader charge is not an oxidation state: in a salt it's usually smaller, and in an alloy it also counts how the atoms share the space.", "Our own script averages the atoms' charges, and gives any maximum of the density on a bond between two like atoms of a non-metal or metalloid to those atoms.", "Electrons between the atoms, as in an electride, count as an atom's unless the density has a maximum there."], "structure": {"cell": {"a": 4.661, "c": 11.706}, "sites": [["La", "2a", 0, 0, 0], ["Zn", "2c", 0, 0.5, 0.25], ["In", "2d", 0, 0.5, 0.75], ["In", "4e", 0, 0, 0.3833]], "relaxed_in": "r²SCAN", "starting_structure": "a guess, made by putting other elements into a known structure and scaling its cell"}, "values": {"mean_charges_e": {"La": 1.44, "Zn": -0.23, "In": -0.41}, "charges_of_unlike_sites_e": {"In1": -0.22, "In2": -0.5}, "mean_basin_volumes_Å3": {"La": 26.6, "Zn": 20.7, "In": 26.6}}, "ground_state": {"method": "r²SCAN", "program": "our DFT code", "energy_above_hull_meV_per_atom": 102, "magnetic_order": "none"}, "run_times": {"this_property": ["Our DFT code, r²SCAN single point with Bader charges (5 atoms, 864 k-points): 43 s on 4 vCPUs (Intel Xeon)."]}}